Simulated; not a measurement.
{"material": "Pnma PtGe(011) on P-3m1 TiS₂(0001)", "family": "metals on semiconductors and insulators", "design": {"substrate": "TiS2", "film": "PtGe", "fit": 1}, "method": "One abrupt interface between two stoichiometric slabs in vacuum, at 0 K, with the film strained to the substrate. Indices are on the axes of each space group's standard setting. Each crystal was relaxed beforehand in r²SCAN+rVV10 in VASP. The learned potential PET-MAD ranked its faces and endings, and with D3 chose the arrangement, and but for magnetic metals and some other magnets set the film's thinning and inner displacements and each slab's far face, which DFT holds as they are. r²SCAN+rVV10 in our DFT code (PAW, 480 eV, dipole correction) relaxed up to 6 Å on each side of the interface, and the same atoms of each slab alone, for up to three pairs of endings. The values are those of the pair with the highest work of separation less the cost of its two cuts, which is the potential's less what the bare slabs gain in DFT. Band edges are those of the unstrained bulk crystals in HSE06, plus any spin–orbit shift from r²SCAN in VASP, lined up by the atoms' potentials in each slab's middle, and followed to the interface along any field there.", "check_against_measurements": {"summary": "The barriers were compared with published measurements on 249 pairs, whatever face was measured and with a pair's two barriers related by its measured gap, and were 0.45 eV off for electrons and 0.53 for holes (root mean square), with the largest misses on wide gaps. Their differences between two substrates under one metal beat predicting none, though for electrons only narrowly without the gaps of over 5 eV, but those between two metals on one substrate didn't: they were 0.44 eV off against 0.38, though 70% of those measured at 0.2 eV or more had the right sign. The works were compared with those of 62 pairs, mostly from liquid drops on ceramics or glass and then raised by 28% (the median by which the solid metals' calculated surface energies exceed their liquids' measured surface tensions), and were 0.76 J/m² too high on average, most of all on nitrides, SiC and diamond, and their differences were worse than predicting none (1.04 against 0.54 J/m²). The dipole is unchecked. Where two metals' barriers were calculated to differ by 0.65 eV or more, the measured difference was typically a third of that, so a ranking of metals is the calculation's, and may not hold in real contacts. The 25 electron barriers that were calculated at 0.6 eV or less, with 1.5 eV or more for holes, were 0.5 eV too low on average. About a fifth of the library was added after this comparison: most of its magnets, ordered alloys and semimetals, every crystal of over 24 atoms, and those with Pr, Nd or a noble gas. Eleven electron barriers with those metals, seven of them Cr's, were then 0.77 eV off, or 0.43 without Cr on BN, which was 2.2 eV too low. Three more were stopped unfinished.", "properties": {"electron barrier": {"bar": "missed, with an error in a change of substrate of 0.63 eV, against a bar of 0.40 and 1.31 for predicting no change", "least_change_taken_as_resolved": "0.65 eV"}, "hole barrier": {"bar": "missed, with an error in a change of substrate of 0.80 eV, against a bar of 0.40 and 1.71 for predicting no change", "least_change_taken_as_resolved": "0.8 eV"}}, "failed": {"a barrier's change between two metals on one substrate": "an error of 0.44 eV, against a bar of 0.40 and 0.38 for predicting no change", "work of separation": "an error in a change of 1.04 J/m², against a bar of 0.45 and 0.54 for predicting no change"}}, "known_limit": "Against measurements of liquid metals on crystals with a gap, this method's works of separation did worse than predicting no change. They are those of ideal, clean faces, and can be many times the measured ones, above all on diamond, SiC and nitrides.", "warnings": ["Nothing tests how far the two crystals would react in time, or whether this interface could be grown. Other faces, endings or oxygen contents can give very different values."], "caution": "Some of these results are doubtful; see the notes after them.", "substrate": {"formula": "TiS2", "space_group": "P-3m1", "lattice_lengths_A": [3.412, 3.412, 5.724], "face": "(0001)", "cells_in_the_ending": 1, "outer_planes_before_relaxing": "S, Ti at 1.4 Å, S at 2.8 Å", "on_the_relaxed_bare_face": "each element's outermost atom lies at a depth of 0.0 Å for S and 1.4 Å for Ti", "hse06_gap_eV": 0.61, "r2scan_rvv10_gap_without_spin_orbit_coupling_eV": 0.12, "spin_orbit_coupling_included": false, "bare_ionisation_energy_eV": 6.28, "bare_electron_affinity_eV": 5.67}, "film": {"formula": "PtGe", "space_group": "Pnma", "lattice_lengths_A": [5.757, 3.713, 6.092], "face": "(011)", "cells_in_the_ending": 1, "outer_planes_before_relaxing": "Ge₂, Pt₂ at 0.9 Å, Pt₂ at 1.3 Å, Ge₂ at 2.1 Å", "on_the_relaxed_bare_face": "each element's outermost atom lies at a depth of 0.0 Å for Ge and 1.1 Å for Pt", "note": "The lattice lengths are the unstrained crystal's, and the bare levels the strained film's.", "bare_work_function_eV": 4.87}, "fit": "1 cell of PtGe(011) on 4 of TiS₂(0001), with [100] along [1-100], in 40.3 Å² and 80 atoms; the film is strained by +2.7% and −4.3% in the plane and +0.3% along its normal", "values": {"electron_barrier_eV": 0.25, "hole_barrier_eV": 0.36, "work_of_separation_J_per_m2": 0.78, "shortest_distance_across_A": 2.32, "interface_dipole_eV": -1.05}, "standard_errors": {"electron_barrier_eV": 0.2, "hole_barrier_eV": 0.2, "interface_dipole_eV": 0.2}, "definitions": {"electron_barrier_eV": "The substrate's conduction edge less the Fermi level.", "hole_barrier_eV": "The Fermi level less the substrate's valence edge.", "work_of_separation_J_per_m2": "The energy to part the interface into two relaxed slabs, with the film still strained.", "shortest_distance_across_A": "The shortest distance between an atom of the substrate and one of the film.", "interface_dipole_eV": "How far joining raises the film's levels against the substrate's, from where a common vacuum level puts them.", "standard_errors": "Rough allowances for tied endings, a field in a slab, charge in r²SCAN's bands or a semimetal's gap on the k-mesh. They aren't statistical, and leave out the method's own error."}, "search": ["the learned potential PET-MAD, with D3's dispersion, relaxed 32 placings, and has a work of separation of 1.11 J/m² for this one", "TiS₂ ends, before relaxing and in one cell of its face, in S, Ti at 1.4 Å, S at 2.8 Å", "PtGe ends, before relaxing and in one cell of its face, in Ge₂, Pt₂ at 0.9 Å, Pt₂ at 1.3 Å, Ge₂ at 2.1 Å"], "other_endings": [], "bonding": "shortest distance across 2.32 Å (Ge–S, the film's atom first); contacts within 1.17 times their covalent radii and 0.7 Å of both atoms' shortest: Ge–S 5.0 per nm² at 2.32–2.35 Å", "structure": {"cell_A": [[0.0, 5.91, 0.0], [-6.824, 0.0, 0.0], [0.0, 0.0, 48.0]], "symbols": "S Ti S S Ti S S Ti S S Ti S S Ti S S Ti S S Ti S S Ti S S Ti S S Ti S S Ti S S Ti S S Ti S S Ti S S Ti S S Ti S Ge Ge Pt Pt Pt Pt Ge Ge Ge Ge Pt Pt Pt Pt Ge Ge Ge Ge Pt Pt Pt Pt Ge Ge Ge Ge Pt Pt Pt Pt Ge Ge", "substrate_atoms": 48, "positions_from_the_learned_potential_A": [[-1.71, 0.98, 7.18], [-3.42, 5.9, 8.59], [-3.41, 1.97, 10.0], [-1.71, 0.98, 12.91], [-3.41, 0.0, 14.31], [-3.41, 1.97, 15.72], [-1.71, 0.98, 18.63], [-3.41, 0.0, 20.04], [-3.41, 1.97, 21.45], [-1.7, 1.01, 24.31], [-3.41, 0.05, 25.67], [-3.43, 1.93, 27.21], [-3.41, 3.93, 7.18], [-5.12, 2.94, 8.59], [-5.12, 4.92, 10.0], [-3.41, 3.94, 12.91], [-5.12, 2.96, 14.31], [-5.12, 4.93, 15.72], [-3.41, 3.94, 18.63], [-5.12, 2.96, 20.04], [-5.12, 4.93, 21.45], [-3.4, 3.94, 24.38], [-5.11, 2.88, 25.72], [-5.11, 4.9, 27.11], [-5.12, 0.98, 7.18], [-0.0, 5.9, 8.59], [-0.0, 1.97, 10.0], [-5.12, 0.98, 12.91], [0.0, 0.0, 14.31], [-0.0, 1.97, 15.72], [-5.12, 0.98, 18.63], [0.0, 0.0, 20.04], [-0.0, 1.97, 21.45], [-5.12, 0.98, 24.29], [-0.01, 0.06, 25.69], [-6.82, 1.97, 27.2], [-0.0, 3.93, 7.18], [-1.71, 2.94, 8.59], [-1.71, 4.92, 10.0], [-6.82, 3.94, 12.91], [-1.71, 2.96, 14.31], [-1.71, 4.93, 15.72], [-6.82, 3.94, 18.63], [-1.71, 2.96, 20.04], [-1.71, 4.93, 21.45], [-0.01, 3.94, 24.38], [-1.7, 2.91, 25.75], [-1.7, 4.98, 27.13], [-0.27, 1.76, 40.82], [-3.69, 2.71, 40.82], [-1.62, 3.72, 39.9], [-5.03, 0.76, 39.9], [-5.67, 3.64, 39.59], [-2.25, 0.84, 39.59], [-0.22, 5.57, 38.81], [-3.63, 4.83, 38.82], [-5.34, 1.89, 37.72], [-1.93, 2.59, 37.73], [-6.75, 3.76, 36.82], [-3.33, 0.73, 36.82], [-3.9, 3.72, 36.5], [-0.48, 0.77, 36.48], [-5.27, 5.59, 35.55], [-1.87, 4.81, 35.56], [-3.53, 1.85, 34.59], [-0.11, 2.64, 34.59], [-4.9, 3.73, 33.65], [-1.5, 0.77, 33.66], [-2.07, 3.7, 33.33], [-5.48, 0.81, 33.32], [-3.46, 5.58, 32.42], [-0.04, 4.85, 32.45], [-1.69, 1.87, 31.36], [-5.12, 2.56, 31.36], [-3.1, 3.78, 30.56], [-6.5, 0.66, 30.49], [-0.28, 3.65, 30.3], [-3.67, 0.83, 30.2], [-1.66, 5.52, 29.39], [-5.06, 4.79, 29.41]], "relaxed_positions_A": [[-1.71, 0.98, 7.18], [-3.42, 5.9, 8.59], [-3.41, 1.97, 10.0], [-1.71, 0.98, 12.91], [-3.41, 0.0, 14.31], [-3.41, 1.97, 15.72], [-1.71, 0.98, 18.63], [-3.41, 0.0, 20.04], [-3.41, 1.97, 21.45], [-1.71, 1.0, 24.29], [-3.41, 0.04, 25.68], [-3.43, 1.94, 27.18], [-3.41, 3.93, 7.18], [-5.12, 2.94, 8.59], [-5.12, 4.92, 10.0], [-3.41, 3.94, 12.91], [-5.12, 2.96, 14.31], [-5.12, 4.93, 15.72], [-3.41, 3.94, 18.63], [-5.12, 2.96, 20.04], [-5.12, 4.93, 21.45], [-3.4, 3.93, 24.36], [-5.12, 2.88, 25.71], [-5.11, 4.89, 27.11], [-5.12, 0.98, 7.18], [-0.0, 5.9, 8.59], [-0.0, 1.97, 10.0], [-5.12, 0.98, 12.91], [0.0, 0.0, 14.31], [0.0, 1.97, 15.72], [-5.12, 0.98, 18.63], [0.0, 0.0, 20.04], [0.0, 1.97, 21.45], [-5.12, 0.97, 24.29], [-0.01, 0.05, 25.69], [-6.82, 1.96, 27.18], [-0.0, 3.93, 7.18], [-1.71, 2.94, 8.59], [-1.71, 4.92, 10.0], [-6.82, 3.94, 12.91], [-1.71, 2.96, 14.31], [-1.71, 4.93, 15.72], [-6.82, 3.94, 18.63], [-1.71, 2.96, 20.04], [-1.71, 4.93, 21.45], [-0.01, 3.94, 24.37], [-1.71, 2.9, 25.75], [-1.71, 4.97, 27.13], [-0.23, 1.77, 40.86], [-3.64, 2.72, 40.86], [-1.58, 3.73, 39.94], [-4.99, 0.77, 39.94], [-5.62, 3.65, 39.63], [-2.21, 0.85, 39.63], [-0.17, 5.58, 38.85], [-3.59, 4.83, 38.85], [-5.3, 1.9, 37.76], [-1.88, 2.6, 37.76], [-6.71, 3.77, 36.86], [-3.29, 0.74, 36.85], [-3.86, 3.73, 36.54], [-0.44, 0.78, 36.52], [-5.23, 5.6, 35.59], [-1.83, 4.82, 35.6], [-3.49, 1.86, 34.63], [-0.07, 2.65, 34.63], [-4.87, 3.71, 33.65], [-1.46, 0.8, 33.66], [-2.03, 3.7, 33.38], [-5.45, 0.81, 33.37], [-3.43, 5.56, 32.47], [-0.03, 4.87, 32.5], [-1.71, 1.87, 31.35], [-5.12, 2.58, 31.35], [-3.11, 3.78, 30.57], [-6.51, 0.69, 30.52], [-0.3, 3.69, 30.35], [-3.7, 0.79, 30.27], [-1.68, 5.53, 29.41], [-5.09, 4.81, 29.44]], "largest_force_eV_per_A": 0.033}, "notes_on_the_results": {"warnings": ["The Fermi level has reached r²SCAN's own conduction band, whose carriers hold it back, so the barriers are less sure. The edges are read just behind the relaxed atoms."]}, "run_times": ["structure search with the learned potential PET-MAD and D3 (80 atoms): 131 s on 16 vCPUs (AMD EPYC).", "r²SCAN+rVV10 potentials and edges of a bulk crystal in our DFT code (3 atoms): 9 s on 16 vCPUs (Intel Xeon).", "HSE06 band edges of a bulk crystal in our DFT code (3 atoms): 12 s on 16 vCPUs (Intel Xeon).", "r²SCAN+rVV10 relaxation of a slab in our DFT code, 3 runs (32 to 80 atoms): 16 to 275 s each on 16 vCPUs (AMD EPYC).", "r²SCAN+rVV10 single point of a slab in our DFT code, 3 runs (32 to 80 atoms): 24 to 191 s each on 16 vCPUs (AMD EPYC, Intel Xeon)."]}